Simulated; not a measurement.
{"formula": "La3As5O12", "space_group": "I-43m", "property": "infrared spectrum", "method": {"name": "r²SCAN, from the harmonic vibrations at Γ and the Born charges", "program": "dft", "known_error": "In our tests of r²SCAN on 200 measured infrared and Raman lines of 41 crystals, half of the frequencies were within 1.6% and nine in ten within 7%, soft ones worst, but no intensity was compared with a measurement."}, "notes": ["By symmetry, the optical modes are 6A1 + 9E, seen in Raman spectra alone; 17T2, seen in both Raman and infrared spectra; and 3A2 + 13T1, seen in neither.", "Only a few kinds of bond are examined in naming a mode's motion, so it may also stretch others.", "The lines are at their harmonic, transverse frequencies, and a negative one is imaginary. Stability away from Γ wasn't calculated. Intensities are areas, averaged over directions and for a mole of the formula as it's written. A relative one has the largest as 100, and is null where symmetry forbids the line. Only the main shares of the kinetic energy are given.", "The remaining notes are on the crystal's structure and ground state.", "The gap in r²SCAN is typically 20 to 30% too narrow, by our tests."], "caution": "Some of these results are doubtful; see the notes after them.", "values": {"infrared_active_lines": 17, "strongest_line_cm-1": null, "as_calculated_for_the_unstable_structure": {"strongest_line_cm-1": 402, "its_intensity_km_per_mol": 4634, "total_intensity_km_per_mol": 18638, "highest_polar_longitudinal_frequency_cm-1": 762, "lines": [{"frequency_cm-1": -131, "symmetry": "T1", "relative_intensity": null, "raman_active": false, "kinetic_energy": "As 79%, O 15%", "motion": "shifts AsO₂ groups"}, {"frequency_cm-1": -87, "symmetry": "T2", "relative_intensity": 43, "raman_active": true, "kinetic_energy": "As 63%, O 21%, La 16%"}, {"frequency_cm-1": 68, "symmetry": "T1", "relative_intensity": null, "raman_active": false, "kinetic_energy": "La 73%"}, {"frequency_cm-1": 92, "symmetry": "T2", "relative_intensity": 1, "raman_active": true, "kinetic_energy": "As 54%, O 33%"}, {"frequency_cm-1": 95, "symmetry": "T1", "relative_intensity": null, "raman_active": false, "kinetic_energy": "La 82%"}, {"frequency_cm-1": 99, "symmetry": "A2", "relative_intensity": null, "raman_active": false, "kinetic_energy": "La 88%"}, {"frequency_cm-1": 101, "symmetry": "T2", "relative_intensity": 2, "raman_active": true, "kinetic_energy": "La 47%, As 39%"}, {"frequency_cm-1": 125, "symmetry": "E", "relative_intensity": null, "raman_active": true, "kinetic_energy": "As 46%, La 35%, O 19%", "motion": "shifts AsO₂ groups"}, {"frequency_cm-1": 130, "symmetry": "A1", "relative_intensity": null, "raman_active": true, "kinetic_energy": "As 72%, O 28%", "motion": "shifts AsO₃ groups"}, {"frequency_cm-1": 136, "symmetry": "T2", "relative_intensity": 15, "raman_active": true, "kinetic_energy": "La 37%, O 33%, As 30%"}, {"frequency_cm-1": 137, "symmetry": "T1", "relative_intensity": null, "raman_active": false, "kinetic_energy": "O 53%, As 45%"}, {"frequency_cm-1": 140, "symmetry": "E", "relative_intensity": null, "raman_active": true, "kinetic_energy": "As 51%, O 41%", "motion": "shifts AsO₃ groups"}, {"frequency_cm-1": 150, "symmetry": "T1", "relative_intensity": null, "raman_active": false, "kinetic_energy": "As 54%, O 34%"}, {"frequency_cm-1": 167, "symmetry": "T2", "relative_intensity": 11, "raman_active": true, "kinetic_energy": "La 44%, As 36%, O 20%"}, {"frequency_cm-1": 186, "symmetry": "T1", "relative_intensity": null, "raman_active": false, "kinetic_energy": "O 76%", "motion": "turns AsO₃ groups"}, {"frequency_cm-1": 194, "symmetry": "T2", "relative_intensity": 0, "raman_active": true, "kinetic_energy": "As 43%, O 36%, La 21%"}, {"frequency_cm-1": 200, "symmetry": "A1", "relative_intensity": null, "raman_active": true, "kinetic_energy": "As 80%, O 20%", "motion": "shifts AsO₂ groups"}, {"frequency_cm-1": 203, "symmetry": "A2", "relative_intensity": null, "raman_active": false, "kinetic_energy": "O 92%", "motion": "turns AsO₃ groups"}, {"frequency_cm-1": 205, "symmetry": "T2", "relative_intensity": 10, "raman_active": true, "kinetic_energy": "As 45%, La 35%, O 20%"}, {"frequency_cm-1": 216, "symmetry": "T1", "relative_intensity": null, "raman_active": false, "kinetic_energy": "O 94%", "motion": "turns AsO₃ groups"}, {"frequency_cm-1": 233, "symmetry": "T2", "relative_intensity": 6, "raman_active": true, "kinetic_energy": "O 61%, La 23%, As 15%"}, {"frequency_cm-1": 238, "symmetry": "E", "relative_intensity": null, "raman_active": true, "kinetic_energy": "La 44%, As 34%, O 22%"}, {"frequency_cm-1": 241, "symmetry": "T1", "relative_intensity": null, "raman_active": false, "kinetic_energy": "O 65%, As 28%", "motion": "turns AsO₂ groups"}, {"frequency_cm-1": 252, "symmetry": "T2", "relative_intensity": 0, "raman_active": true, "kinetic_energy": "O 69%, As 16%, La 15%"}, {"frequency_cm-1": 261, "symmetry": "E", "relative_intensity": null, "raman_active": true, "kinetic_energy": "O 71%, As 19%", "motion": "turns AsO₃ groups"}, {"frequency_cm-1": 313, "symmetry": "E", "relative_intensity": null, "raman_active": true, "kinetic_energy": "O 94%", "motion": "bends AsO₃ groups"}, {"frequency_cm-1": 317, "symmetry": "T2", "relative_intensity": 5, "raman_active": true, "kinetic_energy": "O 81%, As 18%", "motion": "bends AsO₂ groups"}, {"frequency_cm-1": 324, "symmetry": "T1", "relative_intensity": null, "raman_active": false, "kinetic_energy": "O 89%", "motion": "bends AsO₃ groups"}, {"frequency_cm-1": 347, "symmetry": "T2", "relative_intensity": 18, "raman_active": true, "kinetic_energy": "O 80%, As 19%", "motion": "bends AsO₃ groups"}, {"frequency_cm-1": 367, "symmetry": "A1", "relative_intensity": null, "raman_active": true, "kinetic_energy": "O 95%", "motion": "bends AsO₂ groups"}, {"frequency_cm-1": 371, "symmetry": "E", "relative_intensity": null, "raman_active": true, "kinetic_energy": "O 85%", "motion": "bends AsO₂ groups"}, {"frequency_cm-1": 384, "symmetry": "T1", "relative_intensity": null, "raman_active": false, "kinetic_energy": "O 83%, As 16%", "motion": "stretches La–O"}, {"frequency_cm-1": 402, "symmetry": "T2", "relative_intensity": 100, "raman_active": true, "kinetic_energy": "O 91%", "motion": "turns AsO₂ groups"}, {"frequency_cm-1": 414, "symmetry": "T2", "relative_intensity": 53, "raman_active": true, "kinetic_energy": "O 79%, As 20%", "motion": "bends AsO₃ groups"}, {"frequency_cm-1": 421, "symmetry": "A1", "relative_intensity": null, "raman_active": true, "kinetic_energy": "O 79%, As 21%", "motion": "bends AsO₃ groups"}, {"frequency_cm-1": 428, "symmetry": "A2", "relative_intensity": null, "raman_active": false, "kinetic_energy": "O 96%", "motion": "turns AsO₂ groups"}, {"frequency_cm-1": 431, "symmetry": "T1", "relative_intensity": null, "raman_active": false, "kinetic_energy": "O 99%", "motion": "turns AsO₂ groups"}, {"frequency_cm-1": 481, "symmetry": "E", "relative_intensity": null, "raman_active": true, "kinetic_energy": "O 93%", "motion": "turns AsO₂ groups"}, {"frequency_cm-1": 542, "symmetry": "T2", "relative_intensity": 63, "raman_active": true, "kinetic_energy": "O 81%, As 18%", "motion": "stretches As–O antisymmetrically"}, {"frequency_cm-1": 567, "symmetry": "T1", "relative_intensity": null, "raman_active": false, "kinetic_energy": "O 86%", "motion": "stretches As–O antisymmetrically"}, {"frequency_cm-1": 567, "symmetry": "E", "relative_intensity": null, "raman_active": true, "kinetic_energy": "O 86%", "motion": "stretches As–O antisymmetrically"}, {"frequency_cm-1": 617, "symmetry": "T2", "relative_intensity": 60, "raman_active": true, "kinetic_energy": "O 84%, As 16%", "motion": "stretches As–O antisymmetrically"}, {"frequency_cm-1": 649, "symmetry": "A1", "relative_intensity": null, "raman_active": true, "kinetic_energy": "O 91%", "motion": "stretches As–O symmetrically"}, {"frequency_cm-1": 665, "symmetry": "T2", "relative_intensity": 3, "raman_active": true, "kinetic_energy": "O 88%", "motion": "stretches As–O"}, {"frequency_cm-1": 688, "symmetry": "T1", "relative_intensity": null, "raman_active": false, "kinetic_energy": "O 84%, As 16%", "motion": "stretches As–O antisymmetrically"}, {"frequency_cm-1": 743, "symmetry": "E", "relative_intensity": null, "raman_active": true, "kinetic_energy": "O 88%", "motion": "stretches As–O symmetrically"}, {"frequency_cm-1": 749, "symmetry": "T2", "relative_intensity": 12, "raman_active": true, "kinetic_energy": "O 89%", "motion": "stretches As–O symmetrically"}, {"frequency_cm-1": 769, "symmetry": "A1", "relative_intensity": null, "raman_active": true, "kinetic_energy": "O 88%", "motion": "stretches As–O symmetrically"}]}}, "structure": {"cell": {"a": 10.937}, "sites": [["La", "12d", 0.25, 0.5, 0], ["As", "8c", 0.2556, 0.2556, 0.2556], ["As", "12e", 0.2852, 0, 0], ["O", "24g", 0.0883, 0.0883, 0.3854], ["O", "24g", 0.1421, 0.1421, 0.6745]], "relaxed_in": "r²SCAN", "starting_structure": "a guess, made by putting other elements into a known structure and scaling its cell"}, "ground_state": {"method": "r²SCAN", "program": "dft", "energy_above_hull_meV_per_atom": 88, "magnetic_order": "none"}, "notes_on_the_results": {"notes": ["No line or strength counts as a value, since the structure is unstable.", "The Born charges, as means over directions and each element's atoms, are 4.19 for La, 3.19 for As and −2.38 for O. A line's dipole needn't follow from the mean Born charges, since their principal values run from 1.04 to 4.48 for As and from −4.07 to −1.24 for O.", "An imaginary frequency means that in r²SCAN the crystal would distort along that vibration. Moving the atoms along the vibration at 131i cm⁻¹ would lower the space group to I-4, R3 or Cm, or further, depending on how its components are combined.", "The remaining notes are on the crystal's structure and ground state.", "Another structure of this formula, one built by analogy with a form of Gd₃As₅O₁₂, in space group R3m, lies 14 meV per atom below the crystal."]}, "run_times": {"this_property": ["r²SCAN DFPT Γ-point phonons, permittivity and Born charges with their ground state (40 atoms, 3×3×3 k-mesh, further k-points of its own for the field's response): 67 s on 16 vCPUs (AMD EPYC)."]}}